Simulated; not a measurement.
{"series": "Adsorption of compounds of Ti on Ge(100)-(2×1), with one Cl on each dimer atom", "what_changes": "the ligands", "about": "These values are gathered from the members' own records, and the series may have further members that aren't given here. A pair of members is compared in the methods that have both. The methods disagree on it if two put it in opposite orders, each by more than any stated margin, and it's otherwise too close to tell if one is within that margin. Signs are counted likewise. A percentage is null where the mean size is within the margin. Agreement between methods doesn't show that they're right.", "quantities": [{"quantity": "adsorption energy, in eV", "methods_and_checks": ["Plane-wave PAW DFT, with one adsorbate in a periodic slab's cell. A learned potential proposed the poses, r²SCAN+rVV10 relaxed the best, and the other functionals took its lowest structure, which they relaxed again on metals and left as it was elsewhere, so another form may be lower in them. Each value is for the lowest structure found in which the adsorbate stays whole, counted from the clean slab and the free adsorbate, and is negative for binding. A member that reacted in every start, or in effect in its lowest structure, is missing. Reactions weren't searched for and no barrier was calculated, so a member with no remark on a lower product may be only metastable too. Members can also differ in their cell, as each one's coverage shows, and unlike surfaces in their slab's thickness and in how fully they're ended."], "members": [{"member": "TiCl4", "note": "0.8 per nm²; no bond to the surface; its class is unchecked against measurements", "r²SCAN+rVV10": -0.3, "rev-vdW-DF2": -0.26, "RPBE-D3": -0.28, "HSE06-D3": -0.4, "ωB97M-V": -0.33}, {"member": "Ti(NMe2)4", "note": "0.8 per nm²; no bond to the surface; the search also met a lower product of a reaction, at -1.43 eV in r²SCAN+rVV10; its class is unchecked against measurements; its own record has a doubt", "r²SCAN+rVV10": -0.63, "rev-vdW-DF2": -0.59, "RPBE-D3": -0.58, "HSE06-D3": -0.63}, {"member": "Ti(OiPr)4", "note": "0.4 per nm²; no bond to the surface; its class is unchecked against measurements", "r²SCAN+rVV10": -0.77, "rev-vdW-DF2": -0.7, "RPBE-D3": -0.67, "HSE06-D3": -0.8, "ωB97M-V": -0.82}], "agreement": {"margin": 0.05, "all methods": {"on_each_member's_sign": {"agree": 3, "disagree": 0}, "on_each_pair's_order": {"agree": 3, "disagree": 0}}, "rev-vdW-DF2 against r²SCAN+rVV10": {"on_each_member's_sign": {"agree": 3, "disagree": 0}, "on_each_pair's_order": {"agree": 3, "disagree": 0}, "mean_difference": 0.05, "mean_absolute_difference_as_percent_of_the_mean_size": 8.8, "mean_absolute_difference_in_changes_between_members_as_percent_of_their_mean_size": 6.4}, "RPBE-D3 against r²SCAN+rVV10": {"on_each_member's_sign": {"agree": 3, "disagree": 0}, "on_each_pair's_order": {"agree": 3, "disagree": 0}, "mean_difference": 0.0567, "mean_absolute_difference_as_percent_of_the_mean_size": 10.0, "mean_absolute_difference_in_changes_between_members_as_percent_of_their_mean_size": 17.0}, "HSE06-D3 against r²SCAN+rVV10": {"on_each_member's_sign": {"agree": 3, "disagree": 0}, "on_each_pair's_order": {"agree": 3, "disagree": 0}, "mean_difference": -0.0433, "mean_absolute_difference_as_percent_of_the_mean_size": 7.6, "mean_absolute_difference_in_changes_between_members_as_percent_of_their_mean_size": 21.3}, "ωB97M-V against r²SCAN+rVV10": {"on_each_member's_sign": {"agree": 2, "disagree": 0}, "on_each_pair's_order": {"agree": 1, "disagree": 0}, "mean_difference": -0.04, "mean_absolute_difference_as_percent_of_the_mean_size": 7.5, "mean_absolute_difference_in_changes_between_members_as_percent_of_their_mean_size": 4.3}}}]}